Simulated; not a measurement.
{"formula": "LaPtSnSi", "space_group": "P2_1/m", "property": "plasma frequency and Fermi velocity", "method": {"name": "r²SCAN", "program": "The DFT code and BoltzTraP2 26.3.1", "known_error": "In our tests on 28 metals, its plasma frequencies missed the measured ones by 13% in the median and were mostly too high, most of all in the magnets Fe and FeSn, at 1.7 and 2.6 times the measured."}, "notes": ["BoltzTraP2 interpolated the bands from 891 irreducible k-points. The sums over the Fermi surface are at 300 K, without spin–orbit coupling. The plasma frequency is Drude's, unscreened. All electrons are taken to have one mean free path λ, which isn't calculated. Correlations that make electrons heavier are left out."], "values": {"plasma_frequency_eV": 4.17, "rms_fermi_velocity_1e5_m_per_s": 6.58, "resistivity_times_mean_free_path_1e-16_ohm_m2": 19.9, "lowest_plasma_frequency_eV": 3.09, "highest_plasma_frequency_eV": 4.64, "resistivity_times_mean_free_path_along_best_axis_1e-16_ohm_m2": 16.0, "resistivity_times_mean_free_path_along_worst_axis_1e-16_ohm_m2": 33.2}, "structure": {"cell": {"a": 4.425, "b": 4.469, "c": 9.352, "beta": 102.54}, "sites": [["La", "2e", 0.1355, 0.25, 0.2411], ["Pt", "2e", 0.3068, 0.25, 0.6154], ["Sn", "2e", 0.41, 0.25, 0.9097], ["Si", "2e", 0.7537, 0.25, 0.4986]], "relaxed_in": "r²SCAN", "starting_structure": "a guess, made by putting other elements into another crystal's structure, and relaxing or resizing it with learned potentials"}, "ground_state": {"method": "r²SCAN", "program": "dft", "energy_above_hull_meV_per_atom": 0, "magnetic_order": "none"}, "notes_on_the_results": {"notes": ["The plasma frequency is 4.64 eV along a, 4.59 along b and 3.09 normal to the ab plane, with a root mean square of 4.17. On their own k-mesh, these sums have 0.35 states per eV and atom at the Fermi level.", "The resistivity times λ is 16.0 × 10⁻¹⁶ Ω m² along b, 17.2 along a and 33.2 normal to the ab plane, with a harmonic mean of 19.9."]}, "run_times": {"this_property": ["r²SCAN single point with band energies, 5 runs (8 atoms, 252 k-points): from 13 s (bands at 320 k-points) to 33 s (bands at 891 k-points) on 16 vCPUs (AMD EPYC), summing to 97 s.", "BoltzTraP2, band interpolation and Boltzmann transport, 3 runs (8 atoms, 4 bands): from 4 s (124 irreducible k-points) to 8 s (891 irreducible k-points) on 4 vCPUs (AMD EPYC), summing to 17 s.", "Together these used 27 vCPU-minutes."]}}